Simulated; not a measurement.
{"material": "I4/mmm K₂HgO₂(110) on P6₃/mmc YSF(0001)", "family": "junctions of semiconductors and insulators", "design": {"substrate": "YSF", "film": "K2HgO2", "fit": 1}, "method": "One abrupt interface between two stoichiometric slabs in vacuum, at 0 K, with the film strained to the substrate. Indices are on the axes of each space group's standard setting. Each crystal was relaxed beforehand in r²SCAN+rVV10 in VASP. The learned potential PET-MAD ranked its faces and endings, and with D3 chose the arrangement, and but for magnetic metals and some other magnets set the film's thinning and inner displacements and each slab's far face, which DFT holds as they are. r²SCAN+rVV10 in our DFT code (PAW, 480 eV, dipole correction) relaxed up to 6 Å on each side of the interface, and the same atoms of each slab alone, for up to three pairs of endings. The values are those of the pair with the highest work of separation less the cost of its two cuts, which is the potential's less what the bare slabs gain in DFT. Band edges are those of the unstrained bulk crystals in HSE06, plus any spin–orbit shift, lined up by the atoms' potentials in each slab's middle, and followed to the interface along any field there. The spin–orbit shifts of YSF and K₂HgO₂ are from r²SCAN in VASP. For YSF, VASP's first run ended with a residual of over 0.02 in its density, so the shifts are a second's, which left the kinetic energy's density unmixed.", "check_against_measurements": {"summary": "The valence offsets were compared with published measurements on 103 pairs, whatever face was measured, and the conduction offsets on 40, many of them derived from measured gaps. They were 0.91 and 0.93 eV off (root mean square). Half of the valence offsets were within 0.38 eV, but 19 missed by over 1 eV, and the worst by 3.9 eV. Sorted afterwards, those with a face that is said to be made neutral by a partly filled plane, or with a warning of a field, did no better than predicting no change, and those with a gap of over 6 eV were about 1.2 eV off. The work and the dipole are unchecked. About a fifth of the library was added after this comparison: most of its magnets, ordered alloys and semimetals, every crystal of over 24 atoms, and those with Pr, Nd or a noble gas.", "properties": {"valence offset": {"bar": "missed, with a mean error in a change of 0.92 eV, against a bar of 0.35 and 1.76 for predicting no change", "least_change_taken_as_resolved": "0.95 eV"}, "conduction offset": {"bar": "missed, with a mean error in a change of 0.70 eV, against a bar of 0.35 and 1.42 for predicting no change", "least_change_taken_as_resolved": "0.95 eV"}}}, "known_limit": "Our DFT code often warns that a k-mesh, which is shifted off Γ, lacks the crystal's symmetry. For 107 bulk crystals with that warning, the HSE06 gaps were within 0.1 eV of VASP's. Its effect on the slabs is untested.", "warnings": ["Nothing tests how far the two crystals would react in time, or whether this interface could be grown. Other faces, endings or oxygen contents can give very different values."], "caution": "Some of these results are doubtful; see the notes after them.", "substrate": {"formula": "YSF", "space_group": "P6_3/mmc", "lattice_lengths_A": [4.027, 4.027, 16.708], "face": "(0001)", "cells_in_the_ending": 2, "outer_planes_before_relaxing": "YF₂, S₂ at 2.7 Å", "on_the_relaxed_bare_face": "each element's outermost atom lies at a depth of 0.0 Å for F, 0.9 Å for Y and 3.3 Å for S", "hse06_gap_eV": 3.53, "r2scan_rvv10_gap_without_spin_orbit_coupling_eV": 2.94, "spin_orbit_coupling_included": true, "bare_ionisation_energy_eV": 7.31, "bare_electron_affinity_eV": 3.78}, "film": {"formula": "K2HgO2", "space_group": "I4/mmm", "lattice_lengths_A": [3.856, 3.856, 13.988], "face": "(110)", "cells_in_the_ending": 1, "outer_planes_before_relaxing": "K₂HgO₂, K₂HgO₂ at 2.7 Å", "on_the_relaxed_bare_face": "each element's outermost atom lies at a depth of 0.0 Å for K, 0.0 Å for O and 0.0 Å for Hg", "note": "The lattice lengths are the unstrained crystal's, and the bare levels the strained film's.", "hse06_gap_eV": 3.28, "r2scan_rvv10_gap_without_spin_orbit_coupling_eV": 2.36, "spin_orbit_coupling_included": true, "bare_ionisation_energy_eV": 5.06, "bare_electron_affinity_eV": 1.78}, "fit": "3 cells of K₂HgO₂(110) on 8 of YSF(0001), with [3-31] along [5-4-10], in 112.3 Å² and 249 atoms; the film is strained by −0.3% and −1.6% in the plane and +0.1% along its normal", "values": {"valence_offset_eV": 0.3, "conduction_offset_eV": 0.05, "work_of_separation_J_per_m2": 0.74, "shortest_distance_across_A": 2.12, "interface_dipole_eV": -1.95, "alignment": "between types I and II, as the two conduction edges are nearly level"}, "standard_errors": {}, "definitions": {"valence_offset_eV": "The film's valence edge less the substrate's.", "conduction_offset_eV": "The film's conduction edge less the substrate's.", "work_of_separation_J_per_m2": "The energy to part the interface into two relaxed slabs, with the film still strained.", "shortest_distance_across_A": "The shortest distance between an atom of the substrate and one of the film.", "interface_dipole_eV": "How far joining raises the film's levels against the substrate's, from where a common vacuum level puts them."}, "search": ["the learned potential PET-MAD, with D3's dispersion, relaxed 32 placings, and has a work of separation of 0.76 J/m² for this one", "YSF(0001) is made neutral by a partly filled outer plane, and ends, before relaxing and in 2 cells of its face, in YF₂, S₂ at 2.7 Å", "K₂HgO₂ ends, before relaxing and in one cell of its face, in K₂HgO₂, K₂HgO₂ at 2.7 Å"], "other_endings": [], "bonding": "shortest distance across 2.12 Å (O–Y, the film's atom first); contacts within 1.17 times their covalent radii and 0.7 Å of both atoms' shortest: O–Y 2.7 per nm² at 2.12–2.18 Å, K–F 9.8 per nm² at 2.55–3.01 Å", "structure": {"cell_A": [[-2.013, 10.462, 0.0], [-10.067, -3.487, 0.0], [0.0, 0.0, 57.6]], "symbols": "F Y F S S Y Y S S Y F F Y F F S S Y Y S S Y F F Y F F S S Y Y S S Y F F F Y F S S Y Y S S Y F F Y F F S S Y Y S S Y F F Y F F S S Y Y S S Y F F F Y F S S Y Y S S Y F F Y F F S S Y Y S S Y F F Y F F S S Y Y S S Y F F F Y F S S Y Y S S Y F F Y F F S S Y Y S S Y F F Y F F S S Y Y S S Y F F K K Hg O O K K Hg O O K K Hg O O K K Hg O O K K Hg O O K K Hg O O K K Hg O O K K Hg O O K K Hg O O K K Hg O O K K Hg O O K K Hg O O K K Hg O O K K Hg O O K K Hg O O K K Hg O O K K Hg O O K K Hg O O K K Hg O O K K Hg O O K K Hg O O", "substrate_atoms": 144, "positions_from_the_learned_potential_A": [[-8.3, 0.14, 6.94], [-2.25, 8.27, 7.24], [-10.28, 5.96, 6.87], [-10.04, 1.14, 9.81], [-2.02, 8.14, 9.75], [-8.11, 0.03, 11.27], [-10.01, 3.45, 11.18], [-8.05, 2.32, 12.67], [-10.07, 5.81, 12.67], [-8.05, 2.32, 15.41], [-8.05, -0.0, 15.41], [-10.07, 1.16, 15.41], [-10.07, 5.81, 15.41], [-10.07, 3.49, 15.41], [-2.01, 8.14, 15.41], [-8.05, 2.32, 18.14], [-10.07, 5.81, 18.14], [-8.05, -0.0, 19.58], [-10.07, 3.49, 19.58], [-10.07, 1.16, 21.02], [-2.01, 8.14, 21.02], [-10.07, 1.16, 23.76], [-8.05, -0.0, 23.76], [-8.05, 2.32, 23.76], [-2.01, 8.14, 23.76], [-10.07, 3.49, 23.76], [-10.07, 5.81, 23.76], [-10.2, 1.16, 26.5], [-2.03, 8.16, 26.48], [-8.12, -0.0, 27.78], [-10.08, 3.49, 27.92], [-8.04, 2.27, 29.26], [-10.18, 5.76, 29.45], [-7.95, -2.08, 31.68], [-8.81, 6.67, 32.15], [-11.78, 6.95, 31.81], [-0.24, 0.14, 6.94], [-4.26, 4.78, 7.24], [-2.22, 5.96, 6.87], [-1.99, 1.14, 9.81], [-4.04, 4.66, 9.75], [-0.05, 0.03, 11.27], [-1.96, 3.45, 11.18], [-10.07, -1.16, 12.67], [-2.01, 5.81, 12.67], [-10.07, -1.16, 15.41], [0.0, 0.0, 15.41], [-2.01, 1.16, 15.41], [-2.01, 5.81, 15.41], [-2.01, 3.49, 15.41], [-4.03, 4.65, 15.41], [-10.07, -1.16, 18.14], [-2.01, 5.81, 18.14], [0.0, 0.0, 19.58], [-2.01, 3.49, 19.58], [-2.01, 1.16, 21.02], [-4.03, 4.65, 21.02], [-2.01, 1.16, 23.76], [0.0, 0.0, 23.76], [-10.07, -1.16, 23.76], [-4.03, 4.65, 23.76], [-2.01, 3.49, 23.76], [-2.01, 5.81, 23.76], [-2.05, 1.25, 26.55], [-3.94, 4.61, 26.53], [-0.02, 0.04, 27.91], [-1.98, 3.48, 28.16], [-9.96, -1.19, 29.43], [-2.04, 5.97, 29.47], [-2.21, 8.3, 31.22], [-2.29, 4.06, 31.88], [-3.9, 6.86, 31.78], [-6.28, 3.63, 6.94], [-8.29, -2.2, 7.24], [-6.25, -1.02, 6.87], [-8.03, 4.63, 9.81], [-8.06, -2.32, 9.75], [-6.09, 3.52, 11.27], [-8.0, 6.94, 11.18], [-6.04, 5.81, 12.67], [-6.04, -1.16, 12.67], [-6.04, 5.81, 15.41], [-6.04, 3.49, 15.41], [-8.05, 4.65, 15.41], [-6.04, -1.16, 15.41], [-8.05, 6.97, 15.41], [-8.05, -2.32, 15.41], [-6.04, 5.81, 18.14], [-6.04, -1.16, 18.14], [-6.04, 3.49, 19.58], [-8.05, 6.97, 19.58], [-8.05, 4.65, 21.02], [-8.05, -2.32, 21.02], [-8.05, 4.65, 23.76], [-6.04, 3.49, 23.76], [-6.04, 5.81, 23.76], [-8.05, -2.32, 23.76], [-8.05, 6.97, 23.76], [-6.04, -1.16, 23.76], [-8.09, 4.71, 26.5], [-8.02, -2.4, 26.49], [-6.06, 3.52, 27.87], [-8.06, 6.94, 28.06], [-5.99, 5.79, 29.4], [-6.15, -1.07, 29.35], [-6.31, 1.19, 31.15], [-5.99, -0.88, 32.16], [-8.2, 0.27, 31.79], [-4.27, 7.12, 6.94], [-6.28, 1.29, 7.24], [-4.24, 2.47, 6.87], [-6.01, 8.12, 9.81], [-6.05, 1.17, 9.75], [-4.08, 7.0, 11.27], [-3.97, -0.04, 11.18], [-4.03, 9.3, 12.67], [-4.03, 2.32, 12.67], [-4.03, 9.3, 15.41], [-4.03, 6.97, 15.41], [-6.04, 8.14, 15.41], [-4.03, 2.32, 15.41], [-4.03, -0.0, 15.41], [-6.04, 1.16, 15.41], [-4.03, 9.3, 18.14], [-4.03, 2.32, 18.14], [-4.03, 6.97, 19.58], [-4.03, -0.0, 19.58], [-6.04, 8.14, 21.02], [-6.04, 1.16, 21.02], [-6.04, 8.14, 23.76], [-4.03, 6.97, 23.76], [-4.03, 9.3, 23.76], [-6.04, 1.16, 23.76], [-4.03, -0.0, 23.76], [-4.03, 2.32, 23.76], [-6.11, 8.14, 26.52], [-6.0, 1.16, 26.46], [-4.06, 6.98, 27.88], [-4.02, 0.0, 27.94], [-4.03, 9.3, 29.44], [-4.14, 2.3, 29.52], [-4.28, 4.65, 31.48], [-5.15, 1.39, 32.92], [-6.18, 3.37, 31.54], [-4.17, 5.97, 50.73], [-4.68, 9.4, 50.73], [-3.42, 2.46, 50.7], [-6.41, 7.29, 50.69], [-2.45, 8.07, 50.69], [-2.82, 8.26, 47.97], [-6.03, 7.1, 47.97], [-4.76, 0.13, 47.99], [-3.03, -0.82, 48.0], [-3.81, 5.72, 48.0], [-4.18, 5.92, 45.24], [-4.67, 9.45, 45.24], [-8.11, 8.26, 45.24], [-6.34, 7.42, 45.24], [-2.51, 7.94, 45.24], [-2.84, 8.24, 42.51], [-6.01, 7.12, 42.51], [-4.76, 0.13, 42.51], [-2.98, -0.72, 42.51], [-3.85, 5.62, 42.51], [-4.18, 5.92, 39.78], [-4.67, 9.45, 39.78], [-8.11, 8.26, 39.78], [-6.34, 7.42, 39.78], [-2.51, 7.94, 39.78], [-2.8, 8.27, 37.2], [-6.04, 7.08, 37.1], [-4.68, 0.05, 37.03], [-2.95, -0.87, 37.13], [-3.73, 5.75, 36.98], [-4.05, 6.75, 34.46], [-3.56, -0.59, 33.35], [-8.35, 8.03, 34.4], [-6.48, 7.5, 34.59], [-1.93, 8.05, 33.29], [-11.55, 7.13, 50.73], [-10.05, 0.1, 50.73], [-10.8, 3.62, 50.7], [-1.71, 1.48, 50.69], [-7.82, -1.23, 50.69], [-8.19, -1.04, 47.97], [-1.34, 1.29, 47.97], [-2.08, 4.78, 47.99], [-10.41, 0.34, 48.0], [-11.19, 6.88, 48.0], [-11.56, 7.08, 45.24], [-10.04, 0.15, 45.24], [-3.42, 2.45, 45.24], [-1.64, 1.61, 45.24], [-7.88, -1.36, 45.24], [-8.21, -1.06, 42.51], [-1.31, 1.31, 42.51], [-2.07, 4.78, 42.51], [-10.36, 0.45, 42.51], [-11.23, 6.78, 42.51], [-11.56, 7.08, 39.78], [-10.04, 0.15, 39.78], [-3.42, 2.45, 39.78], [-1.64, 1.61, 39.78], [-7.88, -1.36, 39.78], [-8.24, -1.11, 37.07], [-1.42, 1.34, 37.03], [-2.0, 4.79, 36.96], [-10.35, 0.34, 37.0], [-11.19, 6.82, 36.98], [-10.04, -3.47, 34.43], [-10.32, 0.07, 33.45], [-3.37, 2.95, 34.17], [-2.07, 1.52, 34.48], [-8.18, -1.76, 33.81], [-6.86, 1.32, 50.73], [-7.37, 4.75, 50.73], [-8.12, 8.27, 50.7], [-9.09, 2.64, 50.69], [-5.14, 3.42, 50.69], [-5.5, 3.61, 47.97], [-8.72, 2.45, 47.97], [-9.46, 5.94, 47.99], [-7.73, 4.99, 48.0], [-6.49, 1.07, 48.0], [-6.87, 1.27, 45.24], [-7.35, 4.8, 45.24], [-10.8, 3.62, 45.24], [-9.02, 2.77, 45.24], [-5.19, 3.29, 45.24], [-5.52, 3.59, 42.51], [-8.69, 2.47, 42.51], [-9.46, 5.94, 42.51], [-7.68, 5.1, 42.51], [-6.54, 0.97, 42.51], [-6.87, 1.27, 39.78], [-7.35, 4.8, 39.78], [-10.8, 3.62, 39.78], [-9.02, 2.77, 39.78], [-5.19, 3.29, 39.78], [-5.48, 3.63, 36.95], [-8.68, 2.46, 36.98], [-9.43, 5.9, 36.99], [-7.7, 4.97, 37.05], [-6.43, 0.99, 36.96], [-7.11, 0.77, 34.43], [-7.26, 4.93, 33.57], [-10.37, 3.55, 33.81], [-8.79, 2.56, 34.28], [-4.61, 4.45, 33.56]], "relaxed_positions_A": [[-8.3, 0.14, 6.94], [-2.25, 8.27, 7.24], [-10.28, 5.96, 6.87], [-10.04, 1.14, 9.81], [-2.02, 8.14, 9.75], [-8.11, 0.03, 11.27], [-10.01, 3.45, 11.18], [-8.05, 2.32, 12.67], [-10.07, 5.81, 12.67], [-8.05, 2.32, 15.41], [-8.05, 0.0, 15.41], [-10.07, 1.16, 15.41], [-10.07, 5.81, 15.41], [-10.07, 3.49, 15.41], [-2.01, 8.14, 15.41], [-8.05, 2.32, 18.14], [-10.07, 5.81, 18.14], [-8.05, 0.0, 19.58], [-10.07, 3.49, 19.58], [-10.07, 1.16, 21.02], [-2.01, 8.14, 21.02], [-10.07, 1.16, 23.76], [-8.05, 0.0, 23.76], [-8.05, 2.32, 23.76], [-2.01, 8.14, 23.76], [-10.07, 3.49, 23.76], [-10.07, 5.81, 23.76], [-10.19, 1.15, 26.5], [-2.02, 8.15, 26.47], [-8.11, -0.0, 27.78], [-10.07, 3.49, 27.92], [-8.04, 2.27, 29.26], [-10.17, 5.76, 29.45], [-7.93, -2.07, 31.65], [-8.8, 6.69, 32.16], [-11.76, 6.95, 31.8], [-0.24, 0.14, 6.94], [-4.26, 4.78, 7.24], [-2.22, 5.96, 6.87], [-1.99, 1.14, 9.81], [-4.04, 4.66, 9.75], [-0.05, 0.03, 11.27], [-1.96, 3.45, 11.18], [-10.07, -1.16, 12.67], [-2.01, 5.81, 12.67], [-10.07, -1.16, 15.41], [0.0, 0.0, 15.41], [-2.01, 1.16, 15.41], [-2.01, 5.81, 15.41], [-2.01, 3.49, 15.41], [-4.03, 4.65, 15.41], [-10.07, -1.16, 18.14], [-2.01, 5.81, 18.14], [0.0, 0.0, 19.58], [-2.01, 3.49, 19.58], [-2.01, 1.16, 21.02], [-4.03, 4.65, 21.02], [-2.01, 1.16, 23.76], [0.0, 0.0, 23.76], [-10.07, -1.16, 23.76], [-4.03, 4.65, 23.76], [-2.01, 3.49, 23.76], [-2.01, 5.81, 23.76], [-2.05, 1.24, 26.55], [-3.94, 4.61, 26.53], [-0.01, 0.04, 27.91], [-1.97, 3.48, 28.16], [-9.94, -1.2, 29.43], [-2.04, 5.97, 29.48], [-2.2, 8.31, 31.22], [-2.31, 3.99, 31.86], [-3.88, 6.85, 31.77], [-6.28, 3.63, 6.94], [-8.29, -2.2, 7.24], [-6.25, -1.02, 6.87], [-8.03, 4.63, 9.81], [-8.06, -2.32, 9.75], [-6.09, 3.52, 11.27], [-8.0, 6.94, 11.18], [-6.04, 5.81, 12.67], [-6.04, -1.16, 12.67], [-6.04, 5.81, 15.41], [-6.04, 3.49, 15.41], [-8.05, 4.65, 15.41], [-6.04, -1.16, 15.41], [-8.05, 6.97, 15.41], [-8.05, -2.32, 15.41], [-6.04, 5.81, 18.14], [-6.04, -1.16, 18.14], [-6.04, 3.49, 19.58], [-8.05, 6.97, 19.58], [-8.05, 4.65, 21.02], [-8.05, -2.32, 21.02], [-8.05, 4.65, 23.76], [-6.04, 3.49, 23.76], [-6.04, 5.81, 23.76], [-8.05, -2.32, 23.76], [-8.05, 6.97, 23.76], [-6.04, -1.16, 23.76], [-8.08, 4.7, 26.5], [-8.01, -2.4, 26.48], [-6.06, 3.51, 27.86], [-8.05, 6.94, 28.05], [-5.98, 5.78, 29.39], [-6.14, -1.08, 29.35], [-6.28, 1.18, 31.15], [-5.98, -0.87, 32.16], [-8.18, 0.28, 31.78], [-4.27, 7.12, 6.94], [-6.28, 1.29, 7.24], [-4.24, 2.47, 6.87], [-6.01, 8.12, 9.81], [-6.05, 1.17, 9.75], [-4.08, 7.0, 11.27], [-3.97, -0.04, 11.18], [-4.03, 9.3, 12.67], [-4.03, 2.32, 12.67], [-4.03, 9.3, 15.41], [-4.03, 6.97, 15.41], [-6.04, 8.14, 15.41], [-4.03, 2.32, 15.41], [-4.03, 0.0, 15.41], [-6.04, 1.16, 15.41], [-4.03, 9.3, 18.14], [-4.03, 2.32, 18.14], [-4.03, 6.97, 19.58], [-4.03, 0.0, 19.58], [-6.04, 8.14, 21.02], [-6.04, 1.16, 21.02], [-6.04, 8.14, 23.76], [-4.03, 6.97, 23.76], [-4.03, 9.3, 23.76], [-6.04, 1.16, 23.76], [-4.03, 0.0, 23.76], [-4.03, 2.32, 23.76], [-6.1, 8.14, 26.52], [-6.0, 1.16, 26.46], [-4.05, 6.97, 27.88], [-4.02, -0.0, 27.94], [-4.02, 9.3, 29.44], [-4.13, 2.3, 29.51], [-4.27, 4.65, 31.46], [-5.15, 1.39, 32.94], [-6.17, 3.37, 31.54], [-4.16, 5.96, 50.7], [-4.68, 9.39, 50.7], [-3.41, 2.45, 50.66], [-6.4, 7.29, 50.66], [-2.45, 8.06, 50.66], [-2.81, 8.25, 47.93], [-6.03, 7.1, 47.93], [-4.75, 0.12, 47.96], [-3.02, -0.82, 47.96], [-3.8, 5.72, 47.96], [-4.18, 5.91, 45.21], [-4.66, 9.44, 45.21], [-8.11, 8.26, 45.21], [-6.33, 7.41, 45.2], [-2.5, 7.93, 45.21], [-2.83, 8.23, 42.48], [-6.0, 7.11, 42.48], [-4.75, 0.12, 42.48], [-2.98, -0.72, 42.47], [-3.85, 5.61, 42.48], [-4.18, 5.91, 39.74], [-4.66, 9.44, 39.75], [-8.11, 8.26, 39.75], [-6.33, 7.41, 39.74], [-2.5, 7.93, 39.75], [-2.79, 8.27, 37.16], [-6.05, 7.08, 37.08], [-4.68, 0.05, 37.0], [-2.94, -0.87, 37.1], [-3.72, 5.75, 36.97], [-4.07, 6.76, 34.45], [-3.56, -0.59, 33.41], [-8.36, 8.04, 34.38], [-6.5, 7.51, 34.6], [-1.97, 8.08, 33.31], [-11.55, 7.12, 50.7], [-10.04, 0.09, 50.7], [-10.8, 3.61, 50.66], [-1.7, 1.48, 50.66], [-7.81, -1.23, 50.66], [-8.18, -1.04, 47.93], [-1.33, 1.29, 47.93], [-2.07, 4.77, 47.96], [-10.41, 0.34, 47.96], [-11.19, 6.88, 47.96], [-11.56, 7.07, 45.21], [-10.03, 0.14, 45.21], [-3.41, 2.45, 45.21], [-1.63, 1.6, 45.2], [-7.87, -1.36, 45.21], [-8.2, -1.06, 42.48], [-1.31, 1.3, 42.48], [-2.07, 4.77, 42.48], [-10.36, 0.44, 42.47], [-11.23, 6.77, 42.48], [-11.56, 7.07, 39.74], [-10.03, 0.14, 39.75], [-3.41, 2.45, 39.75], [-1.63, 1.6, 39.74], [-7.87, -1.36, 39.75], [-8.23, -1.12, 37.03], [-1.41, 1.34, 37.01], [-2.0, 4.78, 36.96], [-10.35, 0.34, 37.01], [-11.18, 6.81, 36.97], [-10.04, -3.44, 34.42], [-10.33, 0.08, 33.41], [-3.38, 2.97, 34.16], [-2.1, 1.53, 34.5], [-8.19, -1.75, 33.79], [-6.85, 1.31, 50.7], [-7.36, 4.74, 50.7], [-8.11, 8.26, 50.66], [-9.08, 2.64, 50.66], [-5.13, 3.41, 50.66], [-5.5, 3.6, 47.93], [-8.71, 2.45, 47.93], [-9.45, 5.94, 47.96], [-7.72, 4.99, 47.96], [-6.49, 1.07, 47.96], [-6.86, 1.26, 45.21], [-7.35, 4.79, 45.21], [-10.79, 3.61, 45.21], [-9.02, 2.77, 45.2], [-5.19, 3.28, 45.21], [-5.52, 3.59, 42.48], [-8.69, 2.46, 42.48], [-9.45, 5.93, 42.48], [-7.67, 5.09, 42.47], [-6.53, 0.96, 42.48], [-6.86, 1.26, 39.74], [-7.35, 4.79, 39.75], [-10.79, 3.61, 39.75], [-9.02, 2.77, 39.74], [-5.19, 3.28, 39.75], [-5.47, 3.63, 36.92], [-8.68, 2.45, 36.98], [-9.43, 5.89, 36.97], [-7.7, 4.96, 37.04], [-6.42, 0.98, 36.94], [-7.14, 0.77, 34.41], [-7.27, 4.91, 33.56], [-10.4, 3.57, 33.83], [-8.83, 2.58, 34.29], [-4.6, 4.47, 33.55]], "largest_force_eV_per_A": 0.074}, "notes_on_the_results": {"warnings": ["YSF's bare levels, and so the dipole, are those of its partly filled plane, and may be far from a real surface's. So may the line-up, where the crystals hardly bond.", "The joined cell has rearranged, moving an atom of F in YSF by 3.4 Å and an atom of O in K₂HgO₂ by 1.5 Å, and another search could end elsewhere.", "The crystals have begun to react or mix, and the values include that. These atoms have lost at least half of their shortest bonds to their own crystal, and are bonded to the other: 1 Y of YSF (from F to O), 1 F of YSF (from Y to K) and 1 K of K₂HgO₂ (from O to F).", "Alone, the slab of YSF has rearranged, moving an atom of Y by 3.6 Å. Its bare levels are that slab's, and the work is measured against it."]}, "run_times": ["structure search with the learned potential PET-MAD and D3 (249 atoms): 924 s on 16 vCPUs (AMD EPYC).", "r²SCAN+rVV10 potentials and edges of a bulk crystal in our DFT code, 2 runs (5 to 12 atoms): 7 s each on 16 vCPUs (AMD EPYC).", "HSE06 band edges of a bulk crystal in our DFT code, 2 runs (5 to 12 atoms): 9 to 10 s each on 16 vCPUs (AMD EPYC).", "r²SCAN+rVV10 relaxation of a slab in our DFT code, 3 runs (105 to 249 atoms): 128 to 608 s each on 16 vCPUs (Intel Xeon).", "r²SCAN+rVV10 single point of a slab in our DFT code, 3 runs (105 to 249 atoms): 57 to 263 s each on 16 vCPUs (AMD EPYC, Intel Xeon).", "HSE06 band edges of YSF, at listed points and over the zone, in our DFT code (12 atoms): 10 s on 16 vCPUs (AMD EPYC).", "HSE06 band edges of K₂HgO₂, at listed points and over the zone, in our DFT code (5 atoms): 9 s on 16 vCPUs (AMD EPYC)."]}